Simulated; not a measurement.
{"subject": "Diffusion of B in place of Si, with one Si vacancy, along the coincidence interface of C54 TiSi2(001) with Si-terminated 3C-SiC(111)", "series": ["Vacancies, alone or with a guest, diffusing along the coincidence interface of C54 TiSi2(001) with Si-terminated 3C-SiC(111), in which the moving element changes", "Diffusion of B in place of Si, with one Si vacancy, along interfaces of TiSi2 (C54), in which the liner or cap changes"], "method": "Plane-wave PAW r²SCAN, at a cutoff of 390 eV, with no spin–orbit coupling, zero-point energy, tunnelling or entropy. The periodic cell has 119 sites and one defect, 8.2 Å from its images. Its size is fixed, as are the atoms at its second interface, 14.9 Å away through the TiSi2 and 10.3 Å on the other side. The perfect crystal's cell has 96 sites, and meshes that are about as dense. A learned potential proposed the defect's forms and the hops between them, some of several atoms at once, from 4.5 Å into the TiSi2, where heights are negative, to 1.0 Å beyond the interface. Any Si site of the SiC in that zone counted as the wire's do. The guest wasn't tried on the other sites of the SiC or inside that, where it may lie lower. An optimiser of ours then relaxed on r²SCAN's forces the forms that might be lowest, and the forms and saddles of the lowest routes, aiming at 0.03 eV/Å, on 6 k-points and with a Gaussian smearing of 0.25 eV. Those runs had no spin. It passed by those of the host's hops that the potential, corrected by the case's DFT results, put about 0.3 eV or more under their route's top. Hops in which atoms pass from site to site in a ring round the cell, or that take an antisite about half its width from the rest of the defect, were left out. Each relaxed hop was traced from end to end, in steps that move no atom by more than about 1 Å, so a short one may have no points but its ends and its top. No frequencies were calculated. Each energy is a single point on 39 k-points, with a search for lower electronic states, extrapolated from a smearing of 0.15 eV. There the program solves a few k-points and interpolates to the rest, and the search's trials take a coarser mesh. The other methods are such single points on r²SCAN's deciding structures, on 39 k-points, scaled to their own volume of TiSi2: PBEsol (390 eV, lengths × 0.996) and RPBE (390 eV, lengths × 1.0114). Lengths, charges and moments are r²SCAN's. A route is a chain of hops that carries B on without end, at least partly along the named direction, and its migration barrier is its highest point over that defect's lowest form. A guest and its vacancy or extra atom travel together, within about half the cell's width, so routes on which they part are left out. Of the host's atoms only Si was sent from site to site, so forms and routes with antisites weren't sought, though any that turned up count. They could raise or lower the barrier. Each migration barrier counts from the lowest state in its own cell, so where the interface binds the mover it can have a higher one than the crystal and still carry more.", "known_errors": "In random cases without a gap, a second search, twice as hard and on another potential, changed the easiest direction's value by 0.03 eV on average (2% of the mean value), and by over 0.1 eV in 4 of 32, and the other direction's by 0.02 eV on average (1% of the mean value), and by over 0.1 eV in 3 of 32. In tests, mostly of metals' grain boundaries, a new search in a cell of about twice the area changed the easiest direction's value by 0.15 eV on average (8% of the mean value), and by over 0.1 eV in 7 of 12, and the other direction's by 0.13 eV on average (6% of the mean value), and by over 0.1 eV in 3 of 11. One ordered boundary or interface at 0 K isn't a real one, which is more disordered and has many routes. ", "lab_check": "This sort missed its lab check, of activation energies along wires' interfaces. Differences between liners or caps were off by 0.39 eV, or 128% of their measured size. Real liners and caps are often amorphous, and ours are crystals.", "clean_interface": {"method": "r²SCAN", "surface_cells_of_wire_and_partner": [3, 7], "angle_between_their_shortest_lattice_vectors_deg": 10.7, "wire_strain_percent": 0, "partner_principal_strains_percent": [1.6, 1.0], "wire_thickness_A": 14.9, "partner_thickness_A": 10.3, "wire_atoms_in_a_full_layer": 9, "wire_atoms_added_at_the_interface": 0, "wires_outer_layers": [{"atoms": 9, "spacing_from_the_partners_first_layer_A": 2.26}], "pairs_across_the_interface": {"Si-C": {"shortest_A": 3.11}, "Si-Si": {"shortest_A": 2.36, "within_2.66_A": {"pairs_per_nm2": 10.2, "mean_A": 2.51}}, "Ti-C": {"shortest_A": 2.49, "within_2.83_A": {"pairs_per_nm2": 3.4, "mean_A": 2.57}}, "Ti-Si": {"shortest_A": 2.61, "within_3.25_A": {"pairs_per_nm2": 15.3, "mean_A": 2.81}}}, "work_of_separation_J_m2": 2.83, "parted_face": "The faces keep the interface's own arrangement or number of atoms, so they aren't both perfect.", "work_of_adhesion_against_a_perfect_face_J_m2": 2.8, "work_of_parting_one_layer_within_the_wire_J_m2": 2.85, "found_by": "learned potentials' searches over translations and the number of the wire's formula units, with the lowest forms relaxed in r²SCAN. The orientation and termination were chosen, and the interface was kept sharp.", "antisites": "The clean interface already has Ti on a site of the crystal's Si (0.8 Å from the plane) and Si on a site of the crystal's Ti (1.4 Å from the plane). Sites here are named by their atoms in the clean cell. So a guest or vacancy in such an atom's place is really on the other sublattice, and its binding includes that antisite's removal, while the other element in its place restores the crystal's order."}, "in_the_perfect_crystal": [{"defect": "B in place of Si, with one Si vacancy", "searched": {"PET-MAD": {"starts": 48, "forms": 48, "paths": 1300}, "r²SCAN": {"forms": 5, "paths": 3, "further_tops_looked_at": 54}}, "forms": [{"form": "A", "B": {"neighbours_A": {"Si": [2.06, 2.06]}, "next_atom_beyond_those_A": 2.42, "Voronoi_volume_A3": 14.7, "from_the_nearest_Si_site_A": 1.52, "Bader_charge_e": -1.66}, "emptiest_Si_site_before_it_was_emptied": {"neighbours_A": {"Si": [2.52, 2.52, 2.67, 2.79, 2.79, 3.19, 3.19, 3.19, 3.19], "Ti": [2.55, 2.55, 2.74, 2.74, 2.78]}, "next_atom_beyond_those_A": 4.18, "Voronoi_volume_A3": 13.9}, "nearest_atom_to_that_site_now_A": 1.52, "B_to_that_A": 1.52, "over_the_lowest_form_eV": {"r²SCAN": 0.0}}, {"form": "B", "B": {"neighbours_A": {"Si": [2.01, 2.04, 2.14]}, "next_atom_beyond_those_A": 2.41, "Voronoi_volume_A3": 12.6, "from_the_nearest_Si_site_A": 1.32, "Bader_charge_e": -1.88}, "emptiest_Si_site_before_it_was_emptied": {"neighbours_A": {"Si": [2.52, 2.52, 2.67, 2.79, 2.79, 3.19, 3.19, 3.19, 3.19], "Ti": [2.55, 2.55, 2.74, 2.74, 2.78]}, "next_atom_beyond_those_A": 4.18, "Voronoi_volume_A3": 13.9}, "nearest_atom_to_that_site_now_A": 2.51, "B_to_that_A": 3.75, "over_the_lowest_form_eV": {"r²SCAN": 0.11}}, {"form": "C", "B": {"neighbours_A": {"Si": [1.99, 2.02]}, "next_atom_beyond_those_A": 2.35, "Voronoi_volume_A3": 14.3, "from_the_nearest_Si_site_A": 1.22, "Bader_charge_e": -1.77}, "emptiest_Si_site_before_it_was_emptied": {"neighbours_A": {"Si": [2.52, 2.52, 2.67, 2.79, 2.79, 3.19, 3.19, 3.19, 3.19], "Ti": [2.55, 2.55, 2.74, 2.74, 2.78]}, "next_atom_beyond_those_A": 4.18, "Voronoi_volume_A3": 13.9}, "nearest_atom_to_that_site_now_A": 2.15, "B_to_that_A": 2.15, "over_the_lowest_form_eV": {"r²SCAN": 0.32}}], "main_hops": [{"hop": 1, "between_forms": ["B", "C"], "atoms_that_move_A": [["Si", 2.71], ["B", 2.24]], "B_at_the_top": {"neighbours_A": {"Si": [2.02, 2.03, 2.16]}, "next_atom_beyond_those_A": 2.38, "Voronoi_volume_A3": 12.5, "Bader_charge_e": -1.83}, "top_over_its_two_ends_eV": {"r²SCAN": [0.87, 0.65]}, "top_over_the_lowest_form_eV": {"r²SCAN": 0.97}}], "lowest_route_in_any_direction": {"hops_in_a_repeat": 6, "repeat_A": 4.75, "highest_hop": 1, "migration_barrier_eV": {"r²SCAN": 0.97, "PBEsol": 0.96, "RPBE": 0.87}}}], "at_the_interface": [{"defect": "B in place of Si, with one Si vacancy", "searched": {"PET-MAD": {"starts": 164, "forms": 259, "paths": 792}, "r²SCAN": {"forms": 25, "paths": 14, "further_tops_looked_at": 63}}, "forms": [{"form": "A", "B": {"height_A": -2.56, "neighbours_A": {"Si": [1.91, 1.91, 2.05], "Ti": [2.33, 2.41, 2.48]}, "next_atom_beyond_those_A": 2.83, "Voronoi_volume_A3": 12.0, "from_the_nearest_Si_site_A": 1.59, "Bader_charge_e": -2.32}, "emptiest_Si_site_before_it_was_emptied": {"height_A": -1.41, "neighbours_A": {"Si": [2.42, 2.46, 2.56, 2.62, 2.86, 2.99], "Ti": [2.65, 2.68]}, "next_atom_beyond_those_A": 3.12, "Voronoi_volume_A3": 15.4}, "nearest_atom_to_that_site_now_A": 2.11, "B_to_that_A": 2.8, "over_the_lowest_form_eV": {"r²SCAN": 0.0}}, {"form": "B", "B": {"height_A": -2.09, "neighbours_A": {"Si": [2.02, 2.02, 2.07, 2.08]}, "next_atom_beyond_those_A": 2.39, "Voronoi_volume_A3": 9.7, "from_the_nearest_Si_site_A": 1.48, "Bader_charge_e": -2.34}, "emptiest_Si_site_before_it_was_emptied": {"height_A": -1.41, "neighbours_A": {"Si": [2.42, 2.46, 2.56, 2.62, 2.86, 2.99], "Ti": [2.65, 2.68]}, "next_atom_beyond_those_A": 3.12, "Voronoi_volume_A3": 15.4}, "nearest_atom_to_that_site_now_A": 2.15, "B_to_that_A": 4.13, "host_atoms_well_off_their_sites": 1, "over_the_lowest_form_eV": {"r²SCAN": 0.05}}, {"form": "C", "B": {"height_A": -0.98, "neighbours_A": {"Si": [2.07, 2.11, 2.15], "Ti": [2.15, 2.3, 2.38]}, "next_atom_beyond_those_A": 3.03, "Voronoi_volume_A3": 10.8, "from_the_nearest_Si_site_A": 0.65, "Bader_charge_e": -1.98}, "emptiest_Si_site_before_it_was_emptied": {"height_A": -3.35, "neighbours_A": {"Si": [2.49, 2.55, 2.67, 2.77, 2.89, 3.1, 3.14, 3.17, 3.21], "Ti": [2.51, 2.52, 2.7, 2.8, 2.8]}, "next_atom_beyond_those_A": 4.15, "Voronoi_volume_A3": 13.9}, "nearest_atom_to_that_site_now_A": 2.44, "B_to_that_A": 3.1, "host_atoms_well_off_their_sites": 1, "over_the_lowest_form_eV": {"r²SCAN": 1.41}}, {"form": "D", "B": {"height_A": -2.15, "neighbours_A": {"Si": [1.96, 2.01, 2.04, 2.06], "Ti": [2.35, 2.46, 2.52, 2.57]}, "next_atom_beyond_those_A": 3.59, "Voronoi_volume_A3": 9.1, "from_the_nearest_Si_site_A": 1.53}, "emptiest_Si_site_before_it_was_emptied": {"height_A": -3.44, "neighbours_A": {"Si": [2.42, 2.42, 2.55, 2.58, 2.77, 2.95, 3.01], "Ti": [2.48, 2.63, 2.73, 2.9]}, "next_atom_beyond_those_A": 3.19, "Voronoi_volume_A3": 13.6}, "nearest_atom_to_that_site_now_A": 2.35, "B_to_that_A": 3.78, "host_atoms_well_off_their_sites": 1, "over_the_lowest_form_eV": {"r²SCAN": 1.42}}, {"form": "E", "B": {"height_A": -1.75, "neighbours_A": {"Si": [2.01, 2.05, 2.15], "Ti": [2.28, 2.34]}, "next_atom_beyond_those_A": 2.65, "Voronoi_volume_A3": 12.7, "from_the_nearest_Si_site_A": 0.79, "Bader_charge_e": -1.8}, "emptiest_Si_site_before_it_was_emptied": {"height_A": -3.35, "neighbours_A": {"Si": [2.49, 2.55, 2.67, 2.77, 2.89, 3.1, 3.14, 3.17, 3.21], "Ti": [2.51, 2.52, 2.7, 2.8, 2.8]}, "next_atom_beyond_those_A": 4.15, "Voronoi_volume_A3": 13.9}, "nearest_atom_to_that_site_now_A": 2.02, "B_to_that_A": 2.02, "host_atoms_well_off_their_sites": 1, "over_the_lowest_form_eV": {"r²SCAN": 1.69}}], "main_hops": [{"hop": 1, "between_forms": ["E", "C"], "atoms_that_move_A": [["B", 1.19]], "B_at_the_top": {"height_A": -1.39, "neighbours_A": {"Si": [2.05, 2.08, 2.52], "Ti": [2.21, 2.32]}, "next_atom_beyond_those_A": 2.69, "Voronoi_volume_A3": 12.3, "Bader_charge_e": -1.59}, "top_over_its_two_ends_eV": {"r²SCAN": [0.08, 0.36]}, "top_over_the_lowest_form_eV": {"r²SCAN": 1.77}}, {"hop": 2, "between_forms": ["C", "one that isn't listed"], "atoms_that_move_A": [["Si", 2.8]], "Si_at_the_top": {"height_A": -3.53, "neighbours_A": {"Si": [2.35, 2.48, 2.57], "Ti": [2.53, 2.54, 2.6]}, "next_atom_beyond_those_A": 2.95, "Voronoi_volume_A3": 16.5, "Bader_charge_e": -0.56}, "top_over_the_lowest_form_eV": {"r²SCAN": 1.82}}, {"hop": 3, "between_forms": ["E", "D"], "atoms_that_move_A": [["Si", 2.63], ["Si", 1.09]], "Si_at_the_top": {"height_A": -2.94, "neighbours_A": {"Si": [2.41, 2.49], "Ti": [2.47, 2.56, 2.67, 2.83], "B": [2.65]}, "next_atom_beyond_those_A": 3.11, "Voronoi_volume_A3": 17.0}, "top_over_its_two_ends_eV": {"r²SCAN": [0.17, 0.44]}, "top_over_the_lowest_form_eV": {"r²SCAN": 1.86}}], "lowest_route_along_[110]": {"highest_hop": 3, "migration_barrier_eV": {"r²SCAN": 1.86, "PBEsol": 1.88, "RPBE": 1.72}}, "lowest_route_along_the_normal_to_[110]": {"highest_hop": 3, "migration_barrier_eV": {"r²SCAN": 1.86, "PBEsol": 1.88, "RPBE": 1.72}}}], "result": {"in the perfect crystal": {"migration_barrier_eV": {"r²SCAN": 0.97, "PBEsol": 0.96, "RPBE": 0.87}}, "along [110]": {"migration_barrier_eV": {"r²SCAN": 1.86, "PBEsol": 1.88, "RPBE": 1.72}}, "along the normal to [110]": {"migration_barrier_eV": {"r²SCAN": 1.86, "PBEsol": 1.88, "RPBE": 1.72}}, "segregation_energy_eV_negative_if_bound": {"r²SCAN": -2.88, "PBEsol": -2.65, "RPBE": -2.66}, "easiest_top_over_the_lowest_state_in_the_perfect_crystal_eV": {"r²SCAN": -1.02, "PBEsol": -0.77, "RPBE": -0.94}, "easiest_direction_less_the_perfect_crystal_eV": {"r²SCAN": 0.89, "PBEsol": 0.92, "RPBE": 0.85}, "agreement": "The methods agree on the sign. In r²SCAN, PBEsol and RPBE the migration barrier is higher along the interface. They span 0.07 eV, or 8% of the largest.", "with_the_segregation_energy_counted": {"about": "That difference plus the segregation energy is the change in the activation energy of the flux that this defect carries, while it's dilute and in equilibrium with the perfect crystal. A strongly bound one soon fills its sites, and then gains less. Another defect may carry more.", "easiest_direction_less_the_perfect_crystal_eV": {"r²SCAN": -1.99, "PBEsol": -1.73, "RPBE": -1.81}, "agreement": "The methods agree on the sign. In r²SCAN, PBEsol and RPBE that flux has a lower activation energy along the interface. They span 0.26 eV, or 13% of the largest."}, "log10_rates": {"about": "The common logarithm of (kT/h) exp(−E/kT), per second, with that migration barrier as E. The prefactor is assumed, and entropies and correlation are left out, so it may be off by a few powers of ten. It's for a defect that is already there.", "at_100_C": {"easiest direction": {"r²SCAN": -12.2, "PBEsol": -12.5, "RPBE": -10.3, "spread": 2.2}, "perfect crystal": {"r²SCAN": -0.2, "PBEsol": -0.1, "RPBE": 1.1, "spread": 1.3}}, "at_400_C": {"easiest direction": {"r²SCAN": -0.8, "PBEsol": -0.9, "RPBE": 0.3, "spread": 1.2}, "perfect crystal": {"r²SCAN": 5.9, "PBEsol": 6.0, "RPBE": 6.6, "spread": 0.7}}}}, "structures": {"of": "B in place of Si, with one Si vacancy, at the interface, relaxed in r²SCAN", "cell_A": [[7.1153, 4.1324, 0.0], [-7.1577, 4.1324, 0.0], [-0.29, -1.2874, 25.1803]], "interface_at_z_A": 12.59, "symbols": "Ti Ti Ti C C C C C C C Si Si Si Si Si Si Si Si Si Si Si Si Si Ti Ti Ti Ti Ti Ti Ti Ti Ti Ti Ti Ti Ti Ti Ti Ti Ti C C C C C C C C C C C C C C C C C C C C C Ti Si Si Si Si Si Si Si Si Si Si Si Si Si Si Si Si Si Si Si Si Si Si Si Si Si Si Si Si Si Si Si Si Si Si Si Si Si Si Si Si Si Si Si Si Si Si Si Si Si Si Si Si Si Si Si B", "lowest_form_A": [[0.91, 5.34, 23.76], [-1.34, 1.06, 23.67], [3.35, 1.14, 23.97], [0.28, 1.77, 21.86], [3.36, 1.15, 21.79], [2.33, 4.12, 21.94], [-0.73, 4.65, 21.86], [5.43, 3.49, 21.93], [-2.76, 2.28, 21.94], [-5.85, 2.92, 21.94], [0.93, 2.02, 23.76], [2.78, 3.62, 23.83], [5.71, 2.69, 23.83], [1.05, -0.41, 23.82], [-3.17, 2.8, 23.84], [-1.38, 4.42, 23.72], [-0.02, -0.04, 21.26], [-4.13, 3.52, 21.3], [2.01, 2.32, 21.26], [-1.06, 2.91, 21.24], [-2.12, 5.86, 21.26], [4.02, 4.67, 21.3], [0.96, 5.28, 21.22], [0.1, 4.54, 0.63], [4.78, 4.55, 0.74], [-4.58, 4.5, 0.74], [2.49, 4.57, 2.93], [0.14, 0.41, 2.93], [-2.25, 4.5, 2.92], [1.34, 2.52, 5.03], [-1.05, 6.64, 5.05], [-3.41, 2.52, 5.02], [3.75, 2.55, 7.19], [1.31, 6.64, 7.24], [-0.99, 2.52, 7.2], [-4.51, 4.64, 9.34], [0.18, 4.54, 9.33], [4.98, 4.72, 9.28], [2.67, 4.61, 11.52], [5.44, 3.31, 11.78], [-3.84, 5.22, 14.4], [-0.76, 4.6, 14.34], [5.37, 3.42, 14.29], [2.3, 4.06, 14.26], [-5.86, 2.88, 14.43], [0.3, 1.68, 14.28], [-2.79, 2.28, 14.44], [-2.45, 4.06, 16.88], [0.62, 3.47, 16.84], [-0.43, 6.41, 16.86], [3.68, 2.89, 16.84], [-4.48, 1.69, 16.88], [1.64, 0.52, 16.88], [-1.4, 1.09, 16.84], [-1.09, 2.89, 19.35], [1.98, 2.32, 19.36], [0.95, 5.25, 19.36], [-2.1, 5.86, 19.37], [4.02, 4.66, 19.39], [-4.14, 3.47, 19.39], [-0.04, -0.06, 19.37], [-1.91, 4.51, 11.27], [2.42, 3.12, 0.89], [2.51, 6.0, 0.75], [0.03, 7.27, 0.81], [0.15, 1.8, 0.78], [-2.3, 3.04, 0.75], [-2.24, 5.96, 0.9], [2.52, 1.77, 2.91], [4.87, 3.18, 2.93], [0.16, 5.92, 2.88], [-4.68, 3.16, 2.92], [-2.17, 1.78, 2.92], [0.08, 3.16, 2.87], [-3.44, 5.31, 5.0], [3.74, 3.92, 5.05], [1.29, 5.24, 5.07], [-5.76, 3.87, 5.04], [-1.06, 1.11, 5.07], [-1.0, 3.92, 5.07], [-3.46, 4.0, 7.05], [-1.07, 5.28, 7.22], [1.39, 3.9, 7.19], [3.69, 5.28, 7.17], [6.17, 3.89, 7.22], [1.34, 1.1, 7.13], [-2.5, 3.33, 9.05], [-2.16, 6.14, 9.35], [2.55, 3.23, 9.39], [2.56, 5.99, 9.35], [0.17, 7.51, 9.54], [0.5, 1.74, 9.27], [-4.15, 3.09, 11.48], [3.11, 2.05, 11.43], [0.34, 5.89, 11.48], [-4.18, 3.44, 13.8], [-1.13, 2.82, 13.71], [-2.16, 5.74, 13.72], [2.01, 2.25, 13.65], [0.92, 5.29, 13.75], [-0.02, -0.1, 13.66], [4.04, 4.67, 13.76], [-2.78, 2.29, 16.29], [0.3, 1.69, 16.2], [-0.76, 4.63, 16.24], [-3.82, 5.24, 16.26], [2.31, 4.07, 16.21], [-5.85, 2.88, 16.28], [5.38, 3.46, 16.21], [-1.4, 1.11, 18.74], [1.66, 0.54, 18.77], [0.62, 3.47, 18.73], [-2.45, 4.08, 18.76], [3.68, 2.9, 18.75], [-4.46, 1.7, 18.76], [-0.43, 6.44, 18.74], [-2.03, 1.83, 11.59], [-1.0, 2.66, 10.03]], "top_of_the_easiest_route_A": [[0.91, 5.34, 23.76], [-1.34, 1.06, 23.67], [3.35, 1.14, 23.97], [0.28, 1.77, 21.86], [3.36, 1.15, 21.79], [2.33, 4.12, 21.94], [-0.73, 4.65, 21.86], [5.43, 3.49, 21.93], [-2.76, 2.28, 21.94], [-5.85, 2.92, 21.94], [0.93, 2.02, 23.76], [2.78, 3.62, 23.83], [5.71, 2.69, 23.83], [1.05, -0.41, 23.82], [-3.17, 2.8, 23.84], [-1.38, 4.42, 23.72], [-0.02, -0.04, 21.26], [-4.13, 3.52, 21.3], [2.01, 2.32, 21.26], [-1.06, 2.91, 21.24], [-2.12, 5.86, 21.26], [4.02, 4.67, 21.3], [0.96, 5.28, 21.22], [0.09, 4.55, 0.62], [4.77, 4.56, 0.73], [-4.58, 4.52, 0.74], [2.46, 4.59, 2.91], [0.11, 0.43, 2.9], [-2.29, 4.53, 2.89], [1.3, 2.56, 5.02], [-1.08, 6.68, 5.03], [-3.45, 2.56, 4.98], [3.66, 2.56, 7.18], [1.25, 6.72, 7.14], [-1.11, 2.58, 7.14], [-4.5, 4.61, 9.35], [0.21, 4.88, 9.32], [4.83, 4.66, 9.23], [2.81, 4.81, 11.28], [5.54, 3.25, 11.72], [-3.79, 5.2, 14.43], [-0.72, 4.57, 14.39], [5.4, 3.4, 14.26], [2.34, 4.01, 14.34], [-5.81, 2.84, 14.46], [0.32, 1.65, 14.29], [-2.77, 2.25, 14.44], [-2.44, 4.04, 16.9], [0.63, 3.44, 16.86], [-0.41, 6.4, 16.86], [3.71, 2.87, 16.86], [-4.46, 1.66, 16.9], [1.67, 0.5, 16.89], [-1.38, 1.07, 16.84], [-1.08, 2.87, 19.36], [1.99, 2.31, 19.37], [0.96, 5.24, 19.36], [-2.09, 5.84, 19.38], [4.03, 4.65, 19.4], [-4.13, 3.46, 19.4], [-0.03, -0.06, 19.38], [-2.02, 4.47, 11.22], [2.41, 3.12, 0.89], [2.5, 6.01, 0.74], [0.03, 7.29, 0.79], [0.14, 1.81, 0.77], [-2.3, 3.05, 0.74], [-2.25, 5.97, 0.88], [2.5, 1.79, 2.91], [4.84, 3.19, 2.91], [0.11, 5.94, 2.86], [-4.74, 3.18, 2.9], [-2.22, 1.8, 2.89], [0.05, 3.18, 2.85], [-3.48, 5.28, 5.03], [3.7, 3.91, 5.02], [1.26, 5.29, 5.04], [-5.79, 3.98, 5.04], [-1.09, 1.17, 5.01], [-1.04, 3.96, 5.02], [-3.44, 3.96, 7.09], [-1.17, 5.27, 7.19], [1.29, 3.95, 7.17], [3.7, 5.3, 7.07], [6.1, 4.03, 7.14], [1.26, 1.17, 7.19], [-1.81, 1.73, 11.57], [-2.22, 6.08, 9.32], [2.39, 3.26, 9.33], [2.61, 6.02, 9.06], [-0.07, 7.44, 9.28], [-0.63, 2.58, 9.65], [-4.6, 3.35, 11.58], [3.1, 2.14, 11.41], [0.48, 5.86, 11.61], [-4.13, 3.44, 13.84], [-1.11, 2.8, 13.74], [-2.1, 5.69, 13.7], [2.06, 2.23, 13.68], [0.96, 5.22, 13.8], [0.03, -0.15, 13.71], [4.03, 4.64, 13.72], [-2.76, 2.26, 16.29], [0.32, 1.67, 16.22], [-0.74, 4.61, 16.27], [-3.79, 5.22, 16.28], [2.34, 4.03, 16.25], [-5.82, 2.86, 16.3], [5.4, 3.44, 16.2], [-1.39, 1.1, 18.75], [1.67, 0.53, 18.77], [0.63, 3.46, 18.75], [-2.44, 4.06, 18.77], [3.7, 2.88, 18.76], [-4.45, 1.69, 18.77], [-0.42, 6.43, 18.75], [0.48, 0.75, 10.92], [-3.18, 2.64, 10.36]]}, "run_times": ["search for forms and paths on the learned potential PET-MAD (118 atoms): 3,855 s on 16 vCPUs (Intel Xeon).", "r²SCAN relaxations of forms, paths and saddles in the DFT code, 17 runs (118 atoms): 10 to 217 s each on one H100.", "force constants on the learned potential PET-MAD, from which DFT's optimiser starts, 11 runs (118 atoms): 39 to 150 s each on 8 vCPUs (AMD EPYC, Intel Xeon).", "search for forms and paths on the learned potential PET-MAD, 24 runs (95 to 118 atoms): 3 to 1,727 s each on 8 vCPUs (AMD EPYC, Intel Xeon).", "r²SCAN single point, with a search for lower electronic states, in the DFT code, 14 runs (95 to 119 atoms): 285 to 981 s each on 8 vCPUs (AMD EPYC, AMD EPYC 9755).", "PBEsol stresses of the perfect crystal, for its lattice, in the DFT code (6 atoms): 76 s on 16 vCPUs (AMD EPYC).", "PBEsol single point, with a search for lower electronic states, in the DFT code, 8 runs (95 to 119 atoms): 203 to 395 s each on 8 vCPUs (AMD EPYC, AMD EPYC 9755).", "RPBE stresses of the perfect crystal, for its lattice, in the DFT code (6 atoms): 59 s on 16 vCPUs (AMD EPYC).", "RPBE single point, with a search for lower electronic states, in the DFT code, 8 runs (95 to 119 atoms): 174 to 383 s each on 8 vCPUs (AMD EPYC, AMD EPYC 9755).", "r²SCAN relaxations of forms, paths and saddles in the DFT code, 16 runs (95 atoms): 106 to 1,263 s each on 8 vCPUs (AMD EPYC 9755)."]}